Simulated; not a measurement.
{"material": "Fm-3m GeTe(100) on R-3m KHoS₂(10-14)", "family": "junctions of semiconductors and insulators", "design": {"substrate": "KHoS2", "film": "GeTe Fm-3m", "fit": 1}, "method": "One abrupt interface between two stoichiometric slabs in vacuum, at 0 K, with the film strained to the substrate. Indices are on the axes of each space group's standard setting. Each crystal was relaxed beforehand in r²SCAN+rVV10 in VASP. The learned potential PET-MAD ranked its faces and endings, and with D3 chose the arrangement, and but for magnetic metals and some other magnets set the film's thinning and inner displacements and each slab's far face, which DFT holds as they are. r²SCAN+rVV10 in our DFT code (PAW, 480 eV, dipole correction) relaxed up to 6 Å on each side of the interface, and the same atoms of each slab alone, for up to three pairs of endings. The values are those of the pair with the highest work of separation less the cost of its two cuts, which is the potential's less what the bare slabs gain in DFT. Band edges are those of the unstrained bulk crystals in HSE06, plus any spin–orbit shift from r²SCAN in VASP, lined up by the atoms' potentials in each slab's middle, and followed to the interface along any field there.", "check_against_measurements": {"summary": "The valence offsets were compared with published measurements on 103 pairs, whatever face was measured, and the conduction offsets on 40, many of them derived from measured gaps. They were 0.91 and 0.93 eV off (root mean square). Half of the valence offsets were within 0.38 eV, but 19 missed by over 1 eV, and the worst by 3.9 eV. Sorted afterwards, those with a face that is said to be made neutral by a partly filled plane, or with a warning of a field, did no better than predicting no change, and those with a gap of over 6 eV were about 1.2 eV off. The work and the dipole are unchecked. About a fifth of the library was added after this comparison: most of its magnets, ordered alloys and semimetals, every crystal of over 24 atoms, and those with Pr, Nd or a noble gas.", "properties": {"valence offset": {"bar": "missed, with a mean error in a change of 0.92 eV, against a bar of 0.35 and 1.76 for predicting no change", "least_change_taken_as_resolved": "0.95 eV"}, "conduction offset": {"bar": "missed, with a mean error in a change of 0.70 eV, against a bar of 0.35 and 1.42 for predicting no change", "least_change_taken_as_resolved": "0.95 eV"}}}, "known_limit": "Where our DFT code holds a lanthanide's 4f shell in the core, it uses pslibrary's PAW files with an added f projector. That projector was set by agreement with VASP, so a repeat in VASP isn't wholly independent. Our DFT code often warns that a k-mesh, which is shifted off Γ, lacks the crystal's symmetry. For 107 bulk crystals with that warning, the HSE06 gaps were within 0.1 eV of VASP's. Its effect on the slabs is untested.", "warnings": ["Spin–orbit coupling may close or invert GeTe's gap, which these edges don't allow for, so they may be out by a few tenths of an eV.", "The 4f electrons of Ho are held in the core, as for a trivalent atom, by pslibrary's PAW files with an added f projector that was set by agreement with VASP.", "Nothing tests how far the two crystals would react in time, or whether this interface could be grown. Other faces, endings or oxygen contents can give very different values."], "substrate": {"formula": "KHoS2", "space_group": "R-3m", "lattice_lengths_A": [4.0, 4.0, 21.816], "face": "(10-14)", "cells_in_the_ending": 1, "outer_planes_before_relaxing": "KHoS, S at 0.4 Å, KHoS at 3.0 Å", "on_the_relaxed_bare_face": "each element's outermost atom lies at a depth of 0.0 Å for K, 0.0 Å for S and 0.4 Å for Ho", "hse06_gap_eV": 3.18, "r2scan_rvv10_gap_without_spin_orbit_coupling_eV": 2.65, "spin_orbit_coupling_included": true, "bare_ionisation_energy_eV": 5.36, "bare_electron_affinity_eV": 2.18}, "film": {"formula": "GeTe", "space_group": "Fm-3m", "lattice_lengths_A": [5.945, 5.945, 5.945], "face": "(100)", "cells_in_the_ending": 1, "outer_planes_before_relaxing": "GeTe, GeTe at 3.0 Å", "on_the_relaxed_bare_face": "each element's outermost atom lies at a depth of 0.0 Å for Te and 0.3 Å for Ge", "note": "The lattice lengths are the unstrained crystal's, and the bare levels the strained film's.", "hse06_gap_eV": 0.28, "r2scan_rvv10_gap_without_spin_orbit_coupling_eV": 0.12, "spin_orbit_coupling_included": true, "bare_ionisation_energy_eV": 4.24, "bare_electron_affinity_eV": 3.96}, "fit": "2 cells of GeTe(100) on 1 of KHoS₂(10-14), with [011] along [1-210], in 34.5 Å² and 60 atoms; the film is strained by +2.5% and −4.9% in the plane and +0.2% along its normal", "values": {"valence_offset_eV": 2.24, "conduction_offset_eV": -0.66, "work_of_separation_J_per_m2": 0.63, "shortest_distance_across_A": 2.52, "interface_dipole_eV": 1.12, "alignment": "straddling (type I), with the lower conduction edge in GeTe and the higher valence edge in GeTe"}, "standard_errors": {}, "definitions": {"valence_offset_eV": "The film's valence edge less the substrate's.", "conduction_offset_eV": "The film's conduction edge less the substrate's.", "work_of_separation_J_per_m2": "The energy to part the interface into two relaxed slabs, with the film still strained.", "shortest_distance_across_A": "The shortest distance between an atom of the substrate and one of the film.", "interface_dipole_eV": "How far joining raises the film's levels against the substrate's, from where a common vacuum level puts them."}, "search": ["the learned potential PET-MAD, with D3's dispersion, relaxed 32 placings, and has a work of separation of 0.65 J/m² for this one", "KHoS₂ ends, before relaxing and in one cell of its face, in KHoS, S at 0.4 Å, KHoS at 3.0 Å", "GeTe ends, before relaxing and in one cell of its face, in GeTe, GeTe at 3.0 Å", "the potential has no spin, and was given Y in place of Ho"], "other_endings": [], "bonding": "shortest distance across 2.52 Å (Ge–S, the film's atom first); contacts within 1.17 times their covalent radii and 0.7 Å of both atoms' shortest: Ge–S 2.9 per nm² at 2.52 Å, Te–Ho 2.9 per nm² at 3.09 Å, Te–K 2.9 per nm² at 3.34 Å", "structure": {"cell_A": [[4.0, 0.0, 0.0], [0.0, 8.615, 0.0], [0.0, 0.0, 56.0]], "symbols": "S K Ho S S K Ho S S K Ho S S K Ho S S K Ho S S K Ho S S K Ho S Ge Te Ge Te Ge Te Ge Te Ge Te Ge Te Ge Te Ge Te Ge Te Ge Te Ge Te Ge Te Ge Te Ge Te Ge Te Ge Te", "substrate_atoms": 28, "positions_from_the_learned_potential_A": [[2.0, 8.48, 7.09], [0.01, 6.0, 7.09], [0.0, 1.61, 7.47], [2.0, 3.52, 7.44], [0.0, 1.72, 10.12], [2.0, 7.89, 10.19], [2.0, 3.64, 10.19], [4.0, 5.49, 10.37], [2.0, 3.63, 12.97], [4.0, 1.19, 13.15], [4.0, 5.49, 13.15], [2.0, 7.36, 13.34], [4.0, 5.49, 15.89], [2.0, 3.04, 16.08], [2.0, 7.35, 16.08], [4.0, 0.6, 16.26], [2.0, 7.34, 18.82], [4.0, 4.9, 19.0], [4.0, 0.59, 19.0], [2.0, 2.46, 19.19], [4.0, 0.59, 21.77], [2.0, 6.79, 21.95], [2.0, 2.47, 21.94], [4.0, 4.36, 22.12], [2.0, 2.46, 24.69], [3.99, 0.05, 24.87], [3.99, 4.3, 24.85], [1.99, 6.18, 25.14], [4.0, 0.05, 48.73], [2.0, 1.9, 48.91], [2.0, 2.13, 46.05], [4.0, 8.39, 45.94], [4.0, 8.49, 42.94], [2.0, 2.03, 42.94], [2.0, 2.03, 39.97], [4.0, 8.49, 39.97], [4.0, 8.49, 36.99], [2.0, 2.03, 36.99], [2.0, 2.03, 34.01], [4.0, 8.49, 34.01], [0.0, 8.31, 31.05], [2.0, 2.13, 31.01], [2.0, 1.88, 28.22], [4.0, 8.6, 28.18], [4.0, 4.36, 48.73], [2.0, 6.21, 48.91], [2.0, 6.44, 46.05], [4.0, 4.08, 45.94], [4.0, 4.18, 42.94], [2.0, 6.34, 42.94], [2.0, 6.34, 39.97], [4.0, 4.18, 39.97], [4.0, 4.18, 36.99], [2.0, 6.34, 36.99], [2.0, 6.34, 34.01], [4.0, 4.18, 34.01], [4.0, 4.09, 31.09], [2.0, 6.41, 31.03], [2.0, 6.18, 27.69], [4.0, 4.28, 27.98]], "relaxed_positions_A": [[2.0, 8.48, 7.09], [0.01, 6.0, 7.09], [0.0, 1.61, 7.47], [2.0, 3.52, 7.44], [0.0, 1.72, 10.12], [2.0, 7.89, 10.19], [2.0, 3.64, 10.19], [4.0, 5.49, 10.37], [2.0, 3.63, 12.97], [4.0, 1.19, 13.15], [4.0, 5.49, 13.15], [2.0, 7.36, 13.34], [4.0, 5.49, 15.89], [2.0, 3.04, 16.08], [2.0, 7.35, 16.08], [4.0, 0.6, 16.26], [2.0, 7.34, 18.82], [4.0, 4.9, 19.0], [4.0, 0.59, 19.0], [2.0, 2.46, 19.19], [4.0, 0.6, 21.74], [2.0, 6.78, 21.95], [2.0, 2.46, 21.93], [4.0, 4.34, 22.1], [2.0, 2.47, 24.65], [4.0, 0.07, 24.86], [4.0, 4.29, 24.81], [2.0, 6.16, 25.1], [4.0, 0.12, 48.73], [2.0, 1.97, 48.91], [2.0, 2.2, 46.05], [4.0, 8.46, 45.95], [4.0, 8.56, 42.95], [2.0, 2.1, 42.95], [2.0, 2.1, 39.97], [4.0, 8.56, 39.97], [4.0, 8.56, 36.99], [2.0, 2.1, 36.99], [2.0, 2.1, 34.01], [4.0, 8.56, 34.01], [0.0, 8.3, 31.05], [2.0, 2.1, 31.04], [2.0, 1.84, 28.25], [4.0, 8.54, 28.19], [4.0, 4.43, 48.73], [2.0, 6.28, 48.91], [2.0, 6.51, 46.05], [4.0, 4.15, 45.95], [4.0, 4.25, 42.95], [2.0, 6.41, 42.95], [2.0, 6.41, 39.97], [4.0, 4.25, 39.97], [4.0, 4.25, 36.99], [2.0, 6.41, 36.99], [2.0, 6.41, 34.01], [4.0, 4.25, 34.01], [4.0, 4.09, 31.11], [2.0, 6.38, 31.06], [2.0, 6.14, 27.62], [4.0, 4.22, 27.9]], "largest_force_eV_per_A": 0.016}, "run_times": ["structure search with the learned potential PET-MAD and D3 (60 atoms): 91 s on 16 vCPUs (AMD EPYC).", "r²SCAN+rVV10 potentials and edges of a bulk crystal in our DFT code, 2 runs (2 to 4 atoms): 3 to 6 s each on 16 vCPUs (AMD EPYC).", "HSE06 band edges of a bulk crystal in our DFT code (4 atoms): 18 s on 16 vCPUs (AMD EPYC).", "HSE06 band edges of a bulk crystal in our DFT code (2 atoms): 5 s on 16 vCPUs (AMD EPYC).", "r²SCAN+rVV10 relaxation of a slab in our DFT code, 3 runs (28 to 60 atoms): 22 to 117 s each on 16 vCPUs (AMD EPYC).", "r²SCAN+rVV10 single point of a slab in our DFT code, 3 runs (28 to 60 atoms): 29 to 122 s each on 16 vCPUs (AMD EPYC)."]}